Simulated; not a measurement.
{"formula": "V12Pt3As", "space_group": "Pmmm", "property": "magnetic ground state among collinear orders", "method": {"name": "r²SCAN", "program": "dft", "known_error": "On metals of V to Ni other than oxides and halides in our tests, it told rightly whether a magnet has a net moment or is an antiferromagnet in 82 of 96, made strong magnets' net moments 14% too large on average, and gave moments to 13 of 22 that have no magnetic order. Its competing phases and elements may have used any of our builds. Put on one zero, their energies agreed within 0.13 meV per atom in nine of ten, but about one magnetic run in fifty ended in another state."}, "notes": ["The moments are spins alone, and a site's is that within a sphere whose radius is about 0.4 of its atom's shortest bond.", "A label such as V3 counts that element's sites, in the structure's order.", "The values with spin–orbit coupling rest on a further run, with no atom moved and the spins started along c. All the others leave it out.", "Plain r²SCAN's moments in the antiferromagnetic metals that we tested were about right where the measured ones are large, but 1 to 2 μB too high where those are about 2 μB or less. Plain r²SCAN also gives moments, small or large, to many metals that have no magnetic order."], "caution": "Some of these results are doubtful; see the notes after them.", "structure": {"cell": {"a": 4.767, "b": 4.774, "c": 9.531}, "sites": [["V", "2i", 0.2511, 0, 0], ["V", "2j", 0.2508, 0, 0.5], ["V", "2r", 0, 0.5, 0.1219], ["V", "2r", 0, 0.5, 0.3721], ["V", "4v", 0.5, 0.249, 0.2554], ["Pt", "1f", 0.5, 0.5, 0], ["Pt", "2q", 0, 0, 0.2472], ["As", "1h", 0.5, 0.5, 0.5]], "relaxed_in": "r²SCAN", "starting_structure": "a guess, made by putting other elements into another crystal's structure, and relaxing or resizing it with learned potentials"}, "values": {"magnetic_order": "antiferromagnetic", "kind_of_order_is_decided_in_this_method": false, "net_moment_μB_per_formula_unit": 0.0, "site_moments_μB": {"V3": [0.35, -0.35], "V4": [0.45, -0.45], "V5": [0.16, -0.16]}, "with_spin_orbit": {"sizes_of_spin_moments_μB": {"V": 0.0}}, "without_it_on_the_same_k_points": {"sizes_of_spin_moments_μB": {"V": {"from": 0.0, "to": 0.25}}}, "list_of_orders": [{"order": "the ground state's order (spins opposed in all of the V3–V3 pairs at 2.32 Å)", "energy_meV_per_magnetic_atom": -0.5}, {"order": "parallel spins (0.1 μB on V)", "energy_meV_per_magnetic_atom": 0}, {"order": "no moments", "energy_meV_per_magnetic_atom": 0.4}]}, "ground_state": {"method": "r²SCAN", "program": "dft", "energy_above_hull_meV_per_atom": 18}, "notes_on_the_results": {"notes": ["By their coarse meshes of k-points, the list's energies can be several meV off.", "The magnetic order is undecided, since the lowest states are too close to rank with confidence. One of them has a net moment of 0.4 μB per formula unit, and the values are for another. Spins are opposed in all of the V3–V3 pairs at 2.32 Å and in all of the V3–V4 pairs at 2.38 Å. The spins form alternating (001) layers, 2.4 Å apart. DFT often gives a metal weak moments that the real one lacks, so this one's may not be real.", "This is the lowest state found from 12 collinear starts. The list's distances and energies, per magnetic atom, are from rougher runs with fewer k-points, on the structure relaxed from parallel spins. With the full k-points, and relaxed only where that promised a gain, this state lies 0.6 meV per magnetic atom below parallel spins. Relaxing this order promised next to no gain, so its structure is the one to which the parallel start relaxed. The atoms that count as magnetic here are 1/3 of the V.", "The moments vanish in a run with spin–orbit coupling, so the magnetic order that is given may exist only without it."]}}